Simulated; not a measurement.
{"series": "Cu in amorphous films", "what_changes": "the film", "about": "These values are gathered from the members' own records, and the series may have further members that aren't given here. A pair of members is compared in the methods that have both. The methods disagree on it if two put it in opposite orders, each by more than any stated margin, and it's otherwise too close to tell if one is within that margin. Signs are counted likewise. A percentage is null where the mean size is within the margin. Agreement between methods doesn't show that they're right.", "quantities": [{"quantity": "the energy of solution from its own crystal, at the stablest charge with the Fermi level at mid-gap, in eV", "methods_and_checks": ["Plane-wave PAW DFT, at Γ, as means over one to four periodic amorphous cells. The cells were quenched by a learned potential, or built by bond switching with an assumed chemistry and annealed by one, and then relaxed by DFT. r²SCAN found the structures. The other methods are single points at its lowest sites and its one or two highest tops, and may themselves prefer others. DD-PBE0 is PBE0 with 1/ε∞ of exact exchange. The guest is one added atom, and a charge is the whole cell's. No energy of solution was checked against a measurement. Mid-gap is at another absolute energy in each film. A missed site leaves an energy too high, most often for a metal that reacts with the film."], "members": [{"member": "amorphous AlN", "note": "Its charge is +1. r²SCAN's cells give 1.21, 1.02 and 1.05.", "r²SCAN": 1.09, "r²SCAN+rVV10": 1.01, "PBEsol": 0.78}, {"member": "amorphous Al₂SiO₅", "note": "Its charge is +1. r²SCAN's cells give 1.13 and 1.10.", "r²SCAN": 1.11, "PBEsol": 1.12}, {"member": "amorphous Al₃O₃N", "note": "Its charge is +1. r²SCAN's cells give 1.23 and 1.10. Some have doubts on their site or state.", "r²SCAN": 1.17, "r²SCAN+rVV10": 1.05, "PBEsol": 0.97}, {"member": "amorphous As₂Se₃", "note": "Its charge is −1. r²SCAN's cells give -0.19 and -0.20. No lower charge than the stablest was tried. Some have doubts on their site or state.", "r²SCAN": -0.2, "r²SCAN+rVV10": -0.23, "PBEsol": -0.2}, {"member": "amorphous CaMgSi₂O₆", "note": "Its charge is +1. r²SCAN's cells give 0.61 and 1.10.", "r²SCAN+rVV10": 0.77, "PBEsol": 0.9}, {"member": "amorphous Ga₂O₃", "note": "Its charge is +2. r²SCAN's cells give -1.01 and -0.60. Some have doubts on their site or state.", "r²SCAN+rVV10": -0.95, "PBEsol": -0.53}, {"member": "amorphous GeO₂", "note": "Its charge is +1. r²SCAN's cells give 0.28 and 0.30.", "r²SCAN": 0.29, "r²SCAN+rVV10": 0.26, "PBEsol": 0.45}, {"member": "amorphous GeSe", "note": "Its charge is −1 in r²SCAN and r²SCAN+rVV10; +1 in PBEsol. r²SCAN's cells give -0.17 and 0.13. No lower charge than the stablest was tried.", "r²SCAN": -0.02, "r²SCAN+rVV10": -0.06, "PBEsol": -0.03}, {"member": "amorphous GeSe₂", "note": "Its charge is −1. r²SCAN's cells give 0.02, 0.00 and 0.10. No lower charge than the stablest was tried. Some have doubts on their site or state.", "r²SCAN": 0.04, "r²SCAN+rVV10": 0.01, "PBEsol": -0.05}, {"member": "amorphous GeS₂", "note": "Its charge is −1. r²SCAN's cells give -0.30 and -0.80. No lower charge than the stablest was tried. Some have doubts on their site or state.", "r²SCAN": -0.55, "r²SCAN+rVV10": -0.55, "PBEsol": -0.37}, {"member": "amorphous Ge₂As₃Se₅", "note": "Its charge is +1. r²SCAN's cells give 0.10 and 0.12. Some have doubts on their site or state.", "r²SCAN": 0.11, "r²SCAN+rVV10": 0.09, "PBEsol": 0.07}, {"member": "amorphous HfAl₂O₅", "note": "Its charge is +1. r²SCAN's cells give 0.66 and 0.75. Some have doubts on their site or state.", "r²SCAN": 0.71, "r²SCAN+rVV10": 0.58, "PBEsol": 0.82}, {"member": "amorphous HfO₂", "note": "Its charge is +1. r²SCAN's cells give 1.17, 0.49, 0.52 and 0.43. Some have doubts on their site or state.", "r²SCAN": 0.65, "r²SCAN+rVV10": 0.49, "PBEsol": 0.66}, {"member": "amorphous HfSiO₄", "note": "Its charge is +1. r²SCAN's cells give 0.69, 0.72 and 0.58.", "r²SCAN": 0.66, "r²SCAN+rVV10": 0.58, "PBEsol": 0.86}, {"member": "amorphous Hf₂Si₂O₅N₂", "note": "Its charge is +1. r²SCAN's cells give 1.19 and 0.90.", "r²SCAN": 1.04, "r²SCAN+rVV10": 0.92, "PBEsol": 0.95}, {"member": "amorphous InGaZnO₄", "note": "Its charge is +2. r²SCAN's cells give -0.86, -1.24 and -0.76.", "r²SCAN": -0.95, "r²SCAN+rVV10": -1.09, "PBEsol": -0.77}, {"member": "amorphous In₂O₃", "note": "Its charge is +2. r²SCAN's cells give -0.64 and -1.59. ", "r²SCAN": -1.12, "r²SCAN+rVV10": -1.26}, {"member": "amorphous LaAlO₃", "note": "Its charge is +1. r²SCAN's cells give 0.94 and 0.80.", "r²SCAN": 0.87, "r²SCAN+rVV10": 0.73, "PBEsol": 0.91}, {"member": "amorphous La₂Hf₂O₇", "note": "Its charge is +1. r²SCAN's cells give 0.88 and 0.72.", "r²SCAN+rVV10": 0.65}, {"member": "amorphous La₂O₃", "note": "Its charge is +1. r²SCAN's cells give 0.05 and 0.42. Cell 2 partly crystallised and is left out, though other metals' means in this film may include it.", "r²SCAN": 0.23, "r²SCAN+rVV10": 0.09, "PBEsol": 0.26}, {"member": "amorphous La₂Si₂O₇", "note": "Its charge is +1. r²SCAN's cells give 0.37 and 0.59. Some have doubts on their site or state.", "r²SCAN": 0.48, "r²SCAN+rVV10": 0.33, "PBEsol": 0.69}, {"member": "amorphous MgAl₂O₄", "note": "Its charge is +1. r²SCAN's cells give 1.34 and 1.40.", "r²SCAN": 1.37, "r²SCAN+rVV10": 1.24, "PBEsol": 1.16}, {"member": "amorphous MgSiO₃", "note": "Its charge is +1. r²SCAN's cells give 0.86 and 0.77. Some have doubts on their site or state.", "r²SCAN": 0.82, "r²SCAN+rVV10": 0.72}, {"member": "amorphous Na₂Si₂O₅", "note": "Its charge is +1. r²SCAN's cells give 0.93 and 0.98.", "r²SCAN": 0.96, "r²SCAN+rVV10": 0.88, "PBEsol": 1.06}, {"member": "amorphous Nb₂O₅", "note": "Its charge is +2 in r²SCAN and r²SCAN+rVV10; +1 in PBEsol. r²SCAN's cells give -0.67 and -1.38. Some have doubts on their site or state.", "r²SCAN": -1.03, "r²SCAN+rVV10": -1.09}, {"member": "amorphous Sc₂O₃", "note": "Its charge is +1. r²SCAN's cells give 0.86 and 0.88.", "r²SCAN": 0.87, "r²SCAN+rVV10": 0.77}, {"member": "amorphous SiBCN with 8% H", "note": "Its charge is −1. r²SCAN's cells give 0.39, -0.85 and 0.57. No lower charge than the stablest was tried. Some have doubts on their site or state.", "r²SCAN": 0.03, "r²SCAN+rVV10": 0.02, "PBEsol": 0.31}, {"member": "amorphous SiOCN with 11% H", "note": "Its charge is 0 in r²SCAN and r²SCAN+rVV10; +1 in PBEsol. r²SCAN's cells give 2.44, 2.40 and 1.21.", "r²SCAN": 2.02, "r²SCAN+rVV10": 2.0, "PBEsol": 1.97}, {"member": "amorphous SiO₂", "note": "Its charge is +1. r²SCAN's cells give 2.09, 2.07, 1.95 and 2.05.", "r²SCAN": 2.04, "r²SCAN+rVV10": 1.97, "PBEsol": 2.17}, {"member": "amorphous SiO₂ of low density", "note": "Its charge is +1. r²SCAN's cells give 2.09 and 2.15.", "r²SCAN": 2.12, "r²SCAN+rVV10": 2.06, "PBEsol": 2.27}, {"member": "amorphous SiO₂ of ordinary density, built by bond switching", "note": "Its charge is +1. r²SCAN's cells give 2.14 and 2.09.", "r²SCAN": 2.12, "r²SCAN+rVV10": 2.05, "PBEsol": 2.25}, {"member": "amorphous SiO₂ with one OH group to six Si", "note": "Its charge is +1. r²SCAN's cells give 1.59, 1.64 and 1.55.", "r²SCAN": 1.59, "r²SCAN+rVV10": 1.52, "PBEsol": 1.74}, {"member": "amorphous SiOₓ with x = 1.5", "note": "Its charge is 0 in r²SCAN and r²SCAN+rVV10; +1 in PBEsol. r²SCAN's cells give 2.56 and 2.22. Some have doubts on their site or state.", "r²SCAN": 2.39, "r²SCAN+rVV10": 2.36, "PBEsol": 2.43}, {"member": "amorphous SiOₓ with x = 1.75", "note": "Its charge is +1. r²SCAN's cells give 2.72 and 2.66.", "r²SCAN": 2.69, "r²SCAN+rVV10": 2.63, "PBEsol": 2.79}, {"member": "amorphous Si₂N₂O", "note": "Its charge is +1. r²SCAN's cells give 1.90, 1.23 and 1.75. Some have doubts on their site or state.", "r²SCAN": 1.63, "r²SCAN+rVV10": 1.53, "PBEsol": 1.5}, {"member": "amorphous Si₃N₄", "note": "Its charge is +1. r²SCAN's cells give 1.16, 0.85, 0.93 and 0.72. Some have doubts on their site or state.", "r²SCAN": 0.91, "PBEsol": 0.72}, {"member": "amorphous Si₄O₅N₂", "note": "Its charge is +1. r²SCAN's cells give 1.60 and 1.23.", "r²SCAN": 1.42, "r²SCAN+rVV10": 1.33, "PBEsol": 1.41}, {"member": "amorphous SnO₂", "note": "Its charge is +2. r²SCAN's cells give -1.90 and -2.97. Some have doubts on their site or state.", "r²SCAN": -2.44, "r²SCAN+rVV10": -2.56, "PBEsol": -2.11}, {"member": "amorphous SrTiO₃", "note": "Its charge is +1. r²SCAN's cells give 0.16 and 0.61.", "r²SCAN": 0.39, "r²SCAN+rVV10": 0.31, "PBEsol": 0.42}, {"member": "amorphous Ta₂O₅", "note": "Its charge is +2 in r²SCAN and r²SCAN+rVV10; +1 in PBEsol. r²SCAN's cells give -0.03, 0.34 and -0.05.", "r²SCAN": 0.08, "r²SCAN+rVV10": -0.01, "PBEsol": 0.29}, {"member": "amorphous Ta₃N₅", "note": "Its charge is +1. r²SCAN's cells give -0.59 and -0.40.", "r²SCAN": -0.49, "r²SCAN+rVV10": -0.64, "PBEsol": -0.51}, {"member": "amorphous TeO₂", "note": "Its charge is +1. r²SCAN's cells give 0.43 and 0.39.", "r²SCAN": 0.41, "r²SCAN+rVV10": 0.33, "PBEsol": 0.4}, {"member": "amorphous TiO₂", "note": "Its charge is +2. r²SCAN's cells give -0.65, -1.11 and -0.70.", "r²SCAN": -0.82, "r²SCAN+rVV10": -0.92, "PBEsol": -0.27}, {"member": "amorphous TiSi₂O₆", "note": "Its charge is +1. r²SCAN's cells give 0.25 and 0.22.", "r²SCAN": 0.24, "r²SCAN+rVV10": 0.21, "PBEsol": 0.49}, {"member": "amorphous WO₃", "note": "Some have doubts on their site or state.", "r²SCAN+rVV10": -1.61, "PBEsol": -1.17}, {"member": "amorphous Y₂O₃", "note": "Its charge is +1. r²SCAN's cells give 0.65. Some have doubts on their site or state. Cell 1 partly crystallised and is left out, though other metals' means in this film may include it.", "r²SCAN": 0.65, "r²SCAN+rVV10": 0.52, "PBEsol": 0.59}, {"member": "amorphous Y₂Si₂O₇", "note": "Its charge is +1. r²SCAN's cells give 0.40 and 1.17. Some have doubts on their site or state.", "r²SCAN": 0.78, "r²SCAN+rVV10": 0.66, "PBEsol": 0.91}, {"member": "amorphous ZnSnO₃", "note": "Its charge is +2. r²SCAN's cells give -0.20 and -0.89.", "r²SCAN": -0.54, "r²SCAN+rVV10": -0.69, "PBEsol": -0.47}, {"member": "amorphous Zn₂SiO₄", "note": "Its charge is +1. r²SCAN's cells give 0.24 and -0.14. Some have doubts on their site or state.", "r²SCAN": 0.05, "r²SCAN+rVV10": -0.05, "PBEsol": -0.01}, {"member": "amorphous ZrO₂", "note": "Its charge is +1. r²SCAN's cells give 0.42, 0.05 and 0.18.", "r²SCAN": 0.21, "r²SCAN+rVV10": 0.09, "PBEsol": 0.33}, {"member": "amorphous ZrSiO₄", "note": "Its charge is +1. r²SCAN's cells give 0.39 and 0.24.", "r²SCAN": 0.31, "r²SCAN+rVV10": 0.24, "PBEsol": 0.46}, {"member": "amorphous Zr₂Al₂O₇", "note": "Its charge is +1. r²SCAN's cells give 1.45 and 0.79. Some have doubts on their site or state.", "r²SCAN": 1.12, "r²SCAN+rVV10": 1.04, "PBEsol": 1.06}, {"member": "amorphous sp²-bonded BN", "note": "Its charge is +1. r²SCAN's cells give 0.97, 0.48 and 0.84. Some have doubts on their site or state.", "r²SCAN": 0.76, "r²SCAN+rVV10": 0.67, "PBEsol": 0.52}, {"member": "borophosphosilicate glass with three B and two P to 14 Si", "note": "Its charge is +1. r²SCAN's cells give 0.97 and 1.42.", "r²SCAN": 1.19, "r²SCAN+rVV10": 1.14, "PBEsol": 1.34}, {"member": "borosilicate glass with four B to 15 Si", "note": "Its charge is +1. r²SCAN's cells give 2.05 and 2.13.", "r²SCAN": 2.09, "r²SCAN+rVV10": 2.04, "PBEsol": 2.27}, {"member": "densified amorphous SiO₂", "note": "Its charge is +1. r²SCAN's cells give 1.94 and 1.97.", "r²SCAN": 1.96, "PBEsol": 2.05}, {"member": "fluorosilicate glass (SiOF) with 7% F", "note": "Its charge is +1. r²SCAN's cells give 2.07, 2.09 and 2.22.", "r²SCAN": 2.13, "r²SCAN+rVV10": 2.06, "PBEsol": 2.27}, {"member": "hydrogenated amorphous carbon (a-C:H) with 36% H", "note": "Its charge is 0. r²SCAN's cells give 1.87 and 1.52. Some have doubts on their site or state.", "r²SCAN": 1.7, "r²SCAN+rVV10": 1.62, "PBEsol": 1.65}, {"member": "hydrogenated amorphous silicon carbide (SiC:H) with 42% H", "note": "Its charge is −1. r²SCAN's cells give 2.09, 1.05 and 1.90. No lower charge than the stablest was tried.", "r²SCAN": 1.68, "r²SCAN+rVV10": 1.67, "PBEsol": 1.71}, {"member": "hydrogenated amorphous silicon carbonitride (SiCN:H) with 21% H", "note": "Its charge is −1. r²SCAN's cells give 0.12 and 0.24. No lower charge than the stablest was tried. Some have doubts on their site or state.", "r²SCAN": 0.18, "r²SCAN+rVV10": 0.12, "PBEsol": 0.31}, {"member": "hydrogenated amorphous silicon carbonitride (SiCN:H) with 39% H", "note": "Its charge is −1 in r²SCAN and r²SCAN+rVV10; +1 in PBEsol. r²SCAN's cells give 1.96, 2.04, 1.97 and 0.97. No lower charge than the stablest was tried. Some have doubts on their site or state.", "r²SCAN": 1.73, "r²SCAN+rVV10": 1.75, "PBEsol": 1.85}, {"member": "hydrogenated amorphous silicon nitride (SiN:H) with 20% H", "note": "Its charge is −1. r²SCAN's cells give 0.76, 1.72, 0.29 and 1.39. No lower charge than the stablest was tried. Some have doubts on their site or state.", "r²SCAN": 1.04, "r²SCAN+rVV10": 1.02, "PBEsol": 1.24}, {"member": "hydrogenated amorphous silicon, with 10% H", "note": "Its charge is +1. r²SCAN's cells give 0.04, 0.48 and -0.11. Some have doubts on their site or state.", "r²SCAN": 0.14, "r²SCAN+rVV10": 0.13}, {"member": "organosilicate glass (SiCOH) with CH₂ as a quarter of its bridges", "note": "Its charge is +1. r²SCAN's cells give 2.43, 2.65 and 2.53.", "r²SCAN": 2.54, "r²SCAN+rVV10": 2.45, "PBEsol": 2.64}, {"member": "organosilicate glass (SiCOH) with one methyl group to each Si", "note": "Its charge is +1. r²SCAN's cells give 2.20, 2.50 and 2.43.", "r²SCAN": 2.37, "r²SCAN+rVV10": 2.3, "PBEsol": 2.46}, {"member": "organosilicate glass (SiCOH) with one methyl group to three Si", "note": "Its charge is +1. r²SCAN's cells give 2.26, 2.16 and 2.30.", "r²SCAN": 2.24, "r²SCAN+rVV10": 2.18, "PBEsol": 2.35}, {"member": "organosilicate glass (SiCOH) with two methyl groups to three Si", "note": "Its charge is +1. r²SCAN's cells give 2.21, 2.27, 2.21 and 2.22.", "r²SCAN": 2.23, "r²SCAN+rVV10": 2.14, "PBEsol": 2.34}, {"member": "phosphosilicate glass with one P to eight Si", "note": "Its charge is +1. r²SCAN's cells give 1.62, 1.63 and 1.37.", "r²SCAN": 1.54, "r²SCAN+rVV10": 1.47, "PBEsol": 1.7}, {"member": "porous organosilicate glass (SiCOH) with two methyl groups to three Si", "note": "Its charge is +1. r²SCAN's cells give 2.19, 2.32 and 2.44.", "r²SCAN": 2.32, "r²SCAN+rVV10": 2.28, "PBEsol": 2.34}, {"member": "silicon-rich hydrogenated amorphous silicon nitride (SiN:H) with 13% H", "note": "Its charge is +1. r²SCAN's cells give 1.74 and 1.62.", "r²SCAN": 1.68, "r²SCAN+rVV10": 1.61, "PBEsol": 1.48}]}, {"quantity": "the energy of solution from the free atom, at the stablest charge with the Fermi level at mid-gap, in eV", "methods_and_checks": ["Plane-wave PAW DFT, at Γ, as means over one to four periodic amorphous cells. The cells were quenched by a learned potential, or built by bond switching with an assumed chemistry and annealed by one, and then relaxed by DFT. r²SCAN found the structures. The other methods are single points at its lowest sites and its one or two highest tops, and may themselves prefer others. DD-PBE0 is PBE0 with 1/ε∞ of exact exchange. The guest is one added atom, and a charge is the whole cell's. No energy of solution was checked against a measurement. Mid-gap is at another absolute energy in each film. A missed site leaves an energy too high, most often for a metal that reacts with the film."], "members": [{"member": "amorphous AlN", "note": "Its charge is +1. r²SCAN's cells give -2.69, -2.88 and -2.85.", "r²SCAN": -2.8, "r²SCAN+rVV10": -3.13, "PBEsol": -3.29, "HSE06": -2.38, "DD-PBE0": -2.41}, {"member": "amorphous Al₂SiO₅", "note": "Its charge is +1. r²SCAN's cells give -2.77 and -2.80.", "r²SCAN": -2.79, "r²SCAN+rVV10": -3.13, "PBEsol": -2.96, "HSE06": -2.47, "DD-PBE0": -2.73}, {"member": "amorphous Al₃O₃N", "note": "Its charge is +1. r²SCAN's cells give -2.67 and -2.79. Some have doubts on their site or state.", "r²SCAN": -2.73, "r²SCAN+rVV10": -3.09, "PBEsol": -3.1, "HSE06": -2.29, "DD-PBE0": -2.36}, {"member": "amorphous As₂Se₃", "note": "Its charge is −1. r²SCAN's cells give -4.09 and -4.10. No lower charge than the stablest was tried. Some have doubts on their site or state.", "r²SCAN": -4.09, "r²SCAN+rVV10": -4.36, "PBEsol": -4.27, "HSE06": -3.29, "DD-PBE0": -3.43}, {"member": "amorphous CaMgSi₂O₆", "note": "Its charge is +1 in r²SCAN, r²SCAN+rVV10, PBEsol and HSE06; +2 in DD-PBE0. r²SCAN's cells give -3.29 and -2.80.", "r²SCAN": -3.04, "r²SCAN+rVV10": -3.36, "PBEsol": -3.17, "HSE06": -2.68, "DD-PBE0": -3.14}, {"member": "amorphous Ga₂O₃", "note": "Its charge is +2. r²SCAN's cells give -4.91 and -4.50. Some have doubts on their site or state.", "r²SCAN": -4.71, "r²SCAN+rVV10": -5.08, "PBEsol": -4.6, "HSE06": -4.52, "DD-PBE0": -4.75}, {"member": "amorphous GeO₂", "note": "Its charge is +1. r²SCAN's cells give -3.62 and -3.60.", "r²SCAN": -3.61, "r²SCAN+rVV10": -3.87, "PBEsol": -3.62, "HSE06": -3.32, "DD-PBE0": -3.55}, {"member": "amorphous GeSe", "note": "Its charge is −1 in r²SCAN and r²SCAN+rVV10; +1 in PBEsol, HSE06 and DD-PBE0. r²SCAN's cells give -4.07 and -3.76. No lower charge than the stablest was tried.", "r²SCAN": -3.92, "r²SCAN+rVV10": -4.19, "PBEsol": -4.11, "HSE06": -3.16, "DD-PBE0": -3.32}, {"member": "amorphous GeSe₂", "note": "Its charge is −1. r²SCAN's cells give -3.88, -3.90 and -3.80. No lower charge than the stablest was tried. Some have doubts on their site or state.", "r²SCAN": -3.86, "r²SCAN+rVV10": -4.12, "PBEsol": -4.12, "HSE06": -3.2, "DD-PBE0": -3.27}, {"member": "amorphous GeS₂", "note": "Its charge is −1. r²SCAN's cells give -4.20 and -4.70. No lower charge than the stablest was tried. Some have doubts on their site or state.", "r²SCAN": -4.45, "r²SCAN+rVV10": -4.68, "PBEsol": -4.44, "HSE06": -3.71, "DD-PBE0": -3.73}, {"member": "amorphous Ge₂As₃Se₅", "note": "Its charge is +1. r²SCAN's cells give -3.80 and -3.77. Some have doubts on their site or state.", "r²SCAN": -3.78, "r²SCAN+rVV10": -4.04, "PBEsol": -4.01, "HSE06": -3.09, "DD-PBE0": -3.2}, {"member": "amorphous HfAl₂O₅", "note": "Its charge is +1. r²SCAN's cells give -3.24 and -3.15. Some have doubts on their site or state.", "r²SCAN": -3.19, "r²SCAN+rVV10": -3.56, "PBEsol": -3.26, "HSE06": -2.69, "DD-PBE0": -2.8}, {"member": "amorphous HfO₂", "note": "Its charge is +1. r²SCAN's cells give -2.72, -3.41, -3.38 and -3.47. Some have doubts on their site or state.", "r²SCAN": -3.25, "r²SCAN+rVV10": -3.65, "PBEsol": -3.42, "HSE06": -2.7, "DD-PBE0": -2.72}, {"member": "amorphous HfSiO₄", "note": "Its charge is +1. r²SCAN's cells give -3.21, -3.18 and -3.32.", "r²SCAN": -3.24, "r²SCAN+rVV10": -3.55, "PBEsol": -3.21, "HSE06": -2.89, "DD-PBE0": -3.04}, {"member": "amorphous Hf₂Si₂O₅N₂", "note": "Its charge is +1. r²SCAN's cells give -2.71 and -3.00.", "r²SCAN": -2.85, "r²SCAN+rVV10": -3.22, "PBEsol": -3.13, "HSE06": -2.25, "DD-PBE0": -2.28}, {"member": "amorphous InGaZnO₄", "note": "Its charge is +2. r²SCAN's cells give -4.75, -5.14 and -4.65.", "r²SCAN": -4.85, "r²SCAN+rVV10": -5.23, "PBEsol": -4.85, "HSE06": -4.74, "DD-PBE0": -4.82}, {"member": "amorphous In₂O₃", "note": "Its charge is +2. r²SCAN's cells give -4.54 and -5.49. ", "r²SCAN": -5.01, "r²SCAN+rVV10": -5.39, "HSE06": -4.89, "DD-PBE0": -4.88}, {"member": "amorphous LaAlO₃", "note": "Its charge is +1. r²SCAN's cells give -2.95 and -3.10.", "r²SCAN": -3.03, "r²SCAN+rVV10": -3.4, "PBEsol": -3.16, "HSE06": -2.45, "DD-PBE0": -2.54}, {"member": "amorphous La₂Hf₂O₇", "note": "Its charge is +1. r²SCAN's cells give -3.02 and -3.18.", "r²SCAN": -3.1, "r²SCAN+rVV10": -3.48, "PBEsol": -3.23, "HSE06": -2.47, "DD-PBE0": -2.51}, {"member": "amorphous La₂O₃", "note": "Its charge is +1. r²SCAN's cells give -3.85 and -3.48. Cell 2 partly crystallised and is left out, though other metals' means in this film may include it.", "r²SCAN": -3.67, "r²SCAN+rVV10": -4.04, "PBEsol": -3.82, "HSE06": -3.12, "DD-PBE0": -3.15}, {"member": "amorphous La₂Si₂O₇", "note": "Its charge is +1. r²SCAN's cells give -3.53 and -3.31. Some have doubts on their site or state.", "r²SCAN": -3.42, "r²SCAN+rVV10": -3.8, "PBEsol": -3.39, "HSE06": -2.74, "DD-PBE0": -2.85}, {"member": "amorphous MgAl₂O₄", "note": "Its charge is +1. r²SCAN's cells give -2.56 and -2.50.", "r²SCAN": -2.53, "r²SCAN+rVV10": -2.89, "PBEsol": -2.92, "HSE06": -2.19, "DD-PBE0": -2.34}, {"member": "amorphous MgSiO₃", "note": "Its charge is +1. r²SCAN's cells give -3.04 and -3.12. Some have doubts on their site or state.", "r²SCAN": -3.08, "r²SCAN+rVV10": -3.42, "PBEsol": -3.18, "HSE06": -2.77, "DD-PBE0": -2.97}, {"member": "amorphous Na₂Si₂O₅", "note": "Its charge is +1 in r²SCAN, r²SCAN+rVV10, PBEsol and HSE06; +2 in DD-PBE0. r²SCAN's cells give -2.96 and -2.92.", "r²SCAN": -2.94, "r²SCAN+rVV10": -3.26, "PBEsol": -3.01, "HSE06": -2.58, "DD-PBE0": -3.22}, {"member": "amorphous Nb₂O₅", "note": "Its charge is +2 in r²SCAN, r²SCAN+rVV10, HSE06 and DD-PBE0; +1 in PBEsol. r²SCAN's cells give -4.57 and -5.28. Some have doubts on their site or state.", "r²SCAN": -4.93, "r²SCAN+rVV10": -5.22, "PBEsol": -4.37, "HSE06": -4.66, "DD-PBE0": -4.55}, {"member": "amorphous Sc₂O₃", "note": "Its charge is +1. r²SCAN's cells give -3.04 and -3.02.", "r²SCAN": -3.03, "r²SCAN+rVV10": -3.37, "PBEsol": -3.26, "HSE06": -2.34, "DD-PBE0": -2.37}, {"member": "amorphous SiBCN with 8% H", "note": "Its charge is −1. r²SCAN's cells give -3.51, -4.75 and -3.33. No lower charge than the stablest was tried. Some have doubts on their site or state.", "r²SCAN": -3.86, "r²SCAN+rVV10": -4.12, "PBEsol": -3.77, "HSE06": -2.87, "DD-PBE0": -2.85}, {"member": "amorphous SiOCN with 11% H", "note": "Its charge is 0 in r²SCAN and r²SCAN+rVV10; +1 in PBEsol, HSE06 and DD-PBE0. r²SCAN's cells give -1.45, -1.50 and -2.69.", "r²SCAN": -1.88, "r²SCAN+rVV10": -2.13, "PBEsol": -2.11, "HSE06": -1.45, "DD-PBE0": -1.54}, {"member": "amorphous SiO₂", "note": "Its charge is +1. r²SCAN's cells give -1.80, -1.83, -1.95 and -1.85.", "r²SCAN+rVV10": -2.16, "PBEsol": -1.9, "HSE06": -1.68, "DD-PBE0": -2.1}, {"member": "amorphous SiO₂ of low density", "note": "Its charge is +1. r²SCAN's cells give -1.81 and -1.75.", "r²SCAN": -1.78, "r²SCAN+rVV10": -2.08, "PBEsol": -1.81, "HSE06": -1.62, "DD-PBE0": -2.15}, {"member": "amorphous SiO₂ of ordinary density, built by bond switching", "note": "Its charge is +1. r²SCAN's cells give -1.76 and -1.81.", "r²SCAN": -1.78, "r²SCAN+rVV10": -2.09, "PBEsol": -1.83, "HSE06": -1.62, "DD-PBE0": -2.06}, {"member": "amorphous SiO₂ with one OH group to six Si", "note": "Its charge is +1. r²SCAN's cells give -2.31, -2.26 and -2.35.", "r²SCAN": -2.3, "r²SCAN+rVV10": -2.61, "PBEsol": -2.33, "HSE06": -2.13, "DD-PBE0": -2.52}, {"member": "amorphous SiOₓ with x = 1.5", "note": "Its charge is 0 in r²SCAN and r²SCAN+rVV10; +1 in PBEsol, HSE06 and DD-PBE0. r²SCAN's cells give -1.34 and -1.68. Some have doubts on their site or state.", "r²SCAN": -1.51, "r²SCAN+rVV10": -1.78, "PBEsol": -1.65, "HSE06": -0.82, "DD-PBE0": -0.77}, {"member": "amorphous SiOₓ with x = 1.75", "note": "Its charge is +1. r²SCAN's cells give -1.18 and -1.23.", "r²SCAN": -1.21, "r²SCAN+rVV10": -1.5, "PBEsol": -1.28, "HSE06": -0.76, "DD-PBE0": -0.93}, {"member": "amorphous Si₂N₂O", "note": "Its charge is +1. r²SCAN's cells give -1.99, -2.67 and -2.15. Some have doubts on their site or state.", "r²SCAN": -2.27, "r²SCAN+rVV10": -2.61, "PBEsol": -2.58, "HSE06": -1.85, "DD-PBE0": -1.9}, {"member": "amorphous Si₃N₄", "note": "Its charge is +1. r²SCAN's cells give -2.74, -3.05, -2.97 and -3.18. Some have doubts on their site or state.", "r²SCAN": -2.99, "r²SCAN+rVV10": -3.32, "PBEsol": -3.35, "HSE06": -2.58, "DD-PBE0": -2.6}, {"member": "amorphous Si₄O₅N₂", "note": "Its charge is +1. r²SCAN's cells give -2.30 and -2.66.", "r²SCAN": -2.48, "r²SCAN+rVV10": -2.81, "PBEsol": -2.67, "HSE06": -2.07, "DD-PBE0": -2.16}, {"member": "amorphous SnO₂", "note": "Its charge is +2. r²SCAN's cells give -5.80 and -6.87. Some have doubts on their site or state.", "r²SCAN": -6.34, "r²SCAN+rVV10": -6.69, "PBEsol": -6.19, "HSE06": -6.47, "DD-PBE0": -6.44}, {"member": "amorphous SrTiO₃", "note": "Its charge is +1. r²SCAN's cells give -3.73 and -3.29.", "r²SCAN": -3.51, "r²SCAN+rVV10": -3.82, "PBEsol": -3.66, "HSE06": -2.89, "DD-PBE0": -2.93}, {"member": "amorphous Ta₂O₅", "note": "Its charge is +2 in r²SCAN, r²SCAN+rVV10, HSE06 and DD-PBE0; +1 in PBEsol. r²SCAN's cells give -3.93, -3.56 and -3.95.", "r²SCAN": -3.81, "r²SCAN+rVV10": -4.15, "PBEsol": -3.78, "HSE06": -3.58, "DD-PBE0": -3.53}, {"member": "amorphous Ta₃N₅", "note": "Its charge is +1. r²SCAN's cells give -4.48 and -4.30.", "r²SCAN": -4.39, "r²SCAN+rVV10": -4.78, "PBEsol": -4.59, "HSE06": -3.75, "DD-PBE0": -3.82}, {"member": "amorphous TeO₂", "note": "Its charge is +1 in r²SCAN, r²SCAN+rVV10, PBEsol and DD-PBE0; +2 in HSE06. r²SCAN's cells give -3.46 and -3.50.", "r²SCAN": -3.48, "r²SCAN+rVV10": -3.81, "PBEsol": -3.67, "HSE06": -2.87, "DD-PBE0": -2.87}, {"member": "amorphous TiO₂", "note": "Its charge is +2. r²SCAN's cells give -4.55, -5.01 and -4.60.", "r²SCAN": -4.72, "r²SCAN+rVV10": -5.06, "PBEsol": -4.35, "HSE06": -4.27, "DD-PBE0": -4.06}, {"member": "amorphous TiSi₂O₆", "note": "Its charge is +1. r²SCAN's cells give -3.64 and -3.68.", "r²SCAN": -3.66, "r²SCAN+rVV10": -3.93, "PBEsol": -3.59, "HSE06": -3.19, "DD-PBE0": -3.36}, {"member": "amorphous WO₃", "note": "Its charge is +2. r²SCAN's cells give -5.82 and -5.76. Some have doubts on their site or state.", "r²SCAN": -5.79, "r²SCAN+rVV10": -5.74, "PBEsol": -5.25, "HSE06": -6.14, "DD-PBE0": -6.35}, {"member": "amorphous Y₂O₃", "note": "Its charge is +1. r²SCAN's cells give -3.25. Some have doubts on their site or state. Cell 1 partly crystallised and is left out, though other metals' means in this film may include it.", "r²SCAN": -3.25, "r²SCAN+rVV10": -3.61, "PBEsol": -3.48, "HSE06": -2.71, "DD-PBE0": -2.77}, {"member": "amorphous Y₂Si₂O₇", "note": "Its charge is +1. r²SCAN's cells give -3.50 and -2.72. Some have doubts on their site or state.", "r²SCAN": -3.11, "r²SCAN+rVV10": -3.47, "PBEsol": -3.16, "HSE06": -2.63, "DD-PBE0": -2.76}, {"member": "amorphous ZnSnO₃", "note": "Its charge is +2. r²SCAN's cells give -4.10 and -4.79.", "r²SCAN": -4.44, "r²SCAN+rVV10": -4.83, "PBEsol": -4.55, "HSE06": -4.39, "DD-PBE0": -4.42}, {"member": "amorphous Zn₂SiO₄", "note": "Its charge is +1 in r²SCAN, r²SCAN+rVV10 and PBEsol; +2 in HSE06 and DD-PBE0. r²SCAN's cells give -3.66 and -4.04. Some have doubts on their site or state.", "r²SCAN": -3.85, "r²SCAN+rVV10": -4.19, "PBEsol": -4.09, "HSE06": -3.55, "DD-PBE0": -3.91}, {"member": "amorphous ZrO₂", "note": "Its charge is +1 in r²SCAN, r²SCAN+rVV10, PBEsol and DD-PBE0; +2 in HSE06. r²SCAN's cells give -3.48, -3.85 and -3.72.", "r²SCAN": -3.68, "r²SCAN+rVV10": -4.05, "PBEsol": -3.74, "HSE06": -3.15, "DD-PBE0": -3.12}, {"member": "amorphous ZrSiO₄", "note": "Its charge is +1. r²SCAN's cells give -3.51 and -3.66.", "r²SCAN": -3.59, "r²SCAN+rVV10": -3.89, "PBEsol": -3.62, "HSE06": -3.12, "DD-PBE0": -3.19}, {"member": "amorphous Zr₂Al₂O₇", "note": "Its charge is +1. r²SCAN's cells give -2.45 and -3.11. Some have doubts on their site or state.", "r²SCAN": -2.78, "r²SCAN+rVV10": -3.09, "PBEsol": -3.01, "HSE06": -2.36, "DD-PBE0": -2.4}, {"member": "amorphous sp²-bonded BN", "note": "Its charge is +1. r²SCAN's cells give -2.93, -3.42 and -3.06. Some have doubts on their site or state.", "r²SCAN": -3.14, "r²SCAN+rVV10": -3.46, "PBEsol": -3.55, "HSE06": -2.68, "DD-PBE0": -2.69}, {"member": "borophosphosilicate glass with three B and two P to 14 Si", "note": "Its charge is +1. r²SCAN's cells give -2.93 and -2.48.", "r²SCAN": -2.71, "r²SCAN+rVV10": -3.0, "PBEsol": -2.73, "HSE06": -2.54, "DD-PBE0": -2.96}, {"member": "borosilicate glass with four B to 15 Si", "note": "Its charge is +1. r²SCAN's cells give -1.85 and -1.77.", "r²SCAN": -1.81, "r²SCAN+rVV10": -2.1, "PBEsol": -1.81, "HSE06": -1.69, "DD-PBE0": -2.11}, {"member": "densified amorphous SiO₂", "note": "Its charge is +1. r²SCAN's cells give -1.95 and -1.93.", "r²SCAN": -1.94, "r²SCAN+rVV10": -2.27, "PBEsol": -2.02, "HSE06": -1.67, "DD-PBE0": -2.02}, {"member": "fluorosilicate glass (SiOF) with 7% F", "note": "Its charge is +1. r²SCAN's cells give -1.83, -1.81 and -1.68.", "r²SCAN": -1.77, "r²SCAN+rVV10": -2.07, "PBEsol": -1.81, "HSE06": -1.58, "DD-PBE0": -1.98}, {"member": "hydrogenated amorphous carbon (a-C:H) with 36% H", "note": "Its charge is 0. r²SCAN's cells give -2.03 and -2.37. Some have doubts on their site or state.", "r²SCAN": -2.2, "r²SCAN+rVV10": -2.52, "PBEsol": -2.43, "HSE06": -1.34, "DD-PBE0": -1.31}, {"member": "hydrogenated amorphous silicon carbide (SiC:H) with 42% H", "note": "Its charge is −1. r²SCAN's cells give -1.80, -2.85 and -2.00. No lower charge than the stablest was tried.", "r²SCAN": -2.22, "r²SCAN+rVV10": -2.46, "PBEsol": -2.36, "HSE06": -1.19, "DD-PBE0": -1.22}, {"member": "hydrogenated amorphous silicon carbonitride (SiCN:H) with 21% H", "note": "Its charge is −1. r²SCAN's cells give -3.78 and -3.66. No lower charge than the stablest was tried. Some have doubts on their site or state.", "r²SCAN": -3.72, "r²SCAN+rVV10": -4.01, "PBEsol": -3.76, "HSE06": -2.72, "DD-PBE0": -2.77}, {"member": "hydrogenated amorphous silicon carbonitride (SiCN:H) with 39% H", "note": "No lower charge than the stablest was tried. Some have doubts on their site or state.", "r²SCAN": -2.16, "r²SCAN+rVV10": -2.38, "PBEsol": -2.22, "HSE06": -1.42, "DD-PBE0": -1.44}, {"member": "hydrogenated amorphous silicon nitride (SiN:H) with 20% H", "note": "Its charge is −1 in r²SCAN, r²SCAN+rVV10 and PBEsol; +1 in HSE06 and DD-PBE0. r²SCAN's cells give -3.14, -2.18, -3.61 and -2.51. No lower charge than the stablest was tried. Some have doubts on their site or state.", "r²SCAN": -2.86, "r²SCAN+rVV10": -3.11, "PBEsol": -2.84, "HSE06": -1.94, "DD-PBE0": -1.99}, {"member": "hydrogenated amorphous silicon, with 10% H", "note": "Its charge is +1. r²SCAN's cells give -3.86, -3.42 and -4.01. Some have doubts on their site or state.", "r²SCAN": -3.76, "r²SCAN+rVV10": -4.0, "PBEsol": -3.97, "HSE06": -3.0, "DD-PBE0": -3.23}, {"member": "organosilicate glass (SiCOH) with CH₂ as a quarter of its bridges", "note": "Its charge is +1. r²SCAN's cells give -1.46, -1.25 and -1.37.", "r²SCAN": -1.36, "r²SCAN+rVV10": -1.69, "PBEsol": -1.43, "HSE06": -1.08, "DD-PBE0": -1.3}, {"member": "organosilicate glass (SiCOH) with one methyl group to each Si", "note": "Its charge is +1. r²SCAN's cells give -1.70, -1.40 and -1.47.", "r²SCAN": -1.52, "r²SCAN+rVV10": -1.84, "PBEsol": -1.62, "HSE06": -1.22, "DD-PBE0": -1.52}, {"member": "organosilicate glass (SiCOH) with one methyl group to three Si", "note": "Its charge is +1. r²SCAN's cells give -1.64, -1.73 and -1.59.", "r²SCAN": -1.66, "r²SCAN+rVV10": -1.96, "PBEsol": -1.73, "HSE06": -1.44, "DD-PBE0": -1.77}, {"member": "organosilicate glass (SiCOH) with two methyl groups to three Si", "note": "Its charge is +1. r²SCAN's cells give -1.69, -1.63, -1.69 and -1.68.", "r²SCAN": -1.67, "r²SCAN+rVV10": -1.99, "PBEsol": -1.73, "HSE06": -1.43, "DD-PBE0": -1.79}, {"member": "phosphosilicate glass with one P to eight Si", "note": "Its charge is +1. r²SCAN's cells give -2.28, -2.26 and -2.53.", "r²SCAN": -2.36, "r²SCAN+rVV10": -2.66, "PBEsol": -2.38, "HSE06": -2.17, "DD-PBE0": -2.6}, {"member": "porous organosilicate glass (SiCOH) with two methyl groups to three Si", "note": "Its charge is +1. r²SCAN's cells give -1.71, -1.58 and -1.46.", "r²SCAN": -1.58, "r²SCAN+rVV10": -1.85, "PBEsol": -1.74, "HSE06": -1.5, "DD-PBE0": -1.98}, {"member": "silicon-rich hydrogenated amorphous silicon nitride (SiN:H) with 13% H", "note": "Its charge is +1. r²SCAN's cells give -2.16 and -2.27.", "r²SCAN": -2.22, "r²SCAN+rVV10": -2.53, "PBEsol": -2.59, "HSE06": -1.75, "DD-PBE0": -1.76}]}]}